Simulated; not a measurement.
{"reaction": "Hf(CH3O)3Cp + SiH(OSiH3)3 → HfH(CH3O)2Cp + Si(OCH3)(OSiH3)3", "site": "SiH(OSiH3)3 stands for a hydride. The surface is silica.", "what": "Exchange. It breaks Hf–O and Si–H, and makes Hf–H and Si–O.", "abbreviations": {"Cp": "cyclopentadienyl, C5H5"}, "about": "In area-selective deposition, unwanted growth often starts at a few sites or flaws of the surface that should stay bare. This is one first reaction at such a site, of a precursor, a fragment of one, an inhibitor, a co-reactant or a by-product. The second reactant is a small molecule that stands for one site of a surface, and its other groups only cap the bonds that would go on into the solid. It's free in the gas, so it lacks the solid's stiffness, crowding and neighbouring sites, and a cap that bends round and binds can set a value or a trend. Each molecule is taken as a monomer, though some dimerise, as many of Al's do. The entropies and rates are those of two free molecules, so they don't give a chance of sticking to a surface. The reaction was listed by rule, so the same pair may react faster in another way, and its molecules may never have been made. A complex may be held by a cap, and needn't be the lowest. Formulas show which atoms were joined at the start, and no multiple bonds.", "method": {"program": "PySCF 2.15.1, in Gaussian basis sets with density fitting. Elements beyond Kr have scalar-relativistic core potentials, and lighter ones no relativity.", "search": "The learned potential OrbMol-v2 searched each molecule's shapes, conformers and spins. It sought the path from random guesses with the bonds half made, and by drawing the free molecules together, and followed each saddle down on both sides. Isomers of one complex are taken to interconvert freely.", "structures": "The lowest few forms of each molecule and the lowest path's saddles were relaxed in ωB97X-D3(BJ), in def2-TZVP with def2-SVP on C and H. So were that path's intermediates, and the reactants' complex and the deepest one where the potential binds them by over 34 kJ/mol, in one whole spin. That functional also gave the harmonic vibrations (by finite differences), the dipoles, the Mayer bond orders and the Hirshfeld charges, whose free atoms are spherical, spin-restricted Hartree–Fock ones.", "energies": "Single points on those structures in def2-TZVPD, with no counterpoise correction. ωB97M-V is the main method, and each molecule has the spin that is lowest in it. Open shells are unrestricted, and so is a singlet saddle, pair's complex or molecule with a partly filled d shell, where ωB97X-D3(BJ) finds that lower. Those states were tested for stability only in that functional, from which the others start. The d⁰ molecules of Cr, Ru and Os were tested too, unless a doubt says otherwise, but are taken as open shells only where all four functionals prefer that by 8 kJ/mol or more, since exact exchange favours it. Other singlet molecules are restricted and untested. r²SCAN has no exact exchange, and usually puts barriers too low. Spin–orbit coupling is left out, but for the levels of free O, OH and halogen atoms, which are from separate first-order PBE0 runs in our DFT code.", "thermal_terms": "Ideal gases at 1 bar, of rigid rotors with unscaled harmonic vibrations, each in one conformer. The entropy of modes under about 100 cm⁻¹ is damped by Grimme's formula. All the methods share these terms."}, "known_errors": ["Against measurements on small molecules, ωB97M-V missed three of our five marks. Its reaction enthalpies are off by 7 kJ/mol on average (8%) in 27 cases with no transition metal, which passed, and by 20 (24%) in 14 with one, which missed. Its 16 rates of abstraction are off threefold on average, which passed. Its 12 other rates are off twentyfold, and their changes between like cases by 106%, which missed. The worst are its only two of transition metals: Ti(NMe2)4 with NH3 is ten million times too slow, for no known reason, and Fe(CO)4 with H2, which changes spin, 20,000 times too fast. Its 20 activation energies are off by 7 kJ/mol (42%), which missed. In that order CCSD(T), which lacks that Ti case, is off by 6%, 16%, elevenfold, eightfold and 21%. Four more cases have no calculated rate. Nearly all the rates are of silanes and germanes, and none is of Mo, W, Ru, Rh or Ir, nor of an exchange between centres, a silylation, an addition to an oxo or a transfer of O.", "In 47 random cases with a rate, most of them small, a separate search from other random starts gave one over ten times higher in 1 (2%), by 300,000 times, and over ten times lower in 2.", "DFT refines only the potential's lowest saddle for a stage, unless that fails. ", "No site's model was checked against a measurement on a surface. So a small difference between two sites may be chance."], "molecules": {"Hf(CH3O)3Cp": {"spin": "singlet", "reacting_bonds": ["Hf–O 1.94 Å, order 1.02"], "charges_e": ["Hf +0.73"], "dipole_D": 1.52, "symmetry_number": 1}, "SiH(OSiH3)3": {"spin": "singlet", "reacting_bonds": ["Si–H 1.47 Å, order 0.97"], "charges_e": ["Si +0.56"], "dipole_D": 0.9, "symmetry_number": 3}, "HfH(CH3O)2Cp": {"spin": "singlet", "reacting_bonds": ["Hf–H 1.86 Å, order 0.96"], "charges_e": ["Hf +0.62"], "dipole_D": 2.6, "symmetry_number": 1}, "Si(OCH3)(OSiH3)3": {"spin": "singlet", "reacting_bonds": ["Si–O 1.62 Å, order 1.24"], "charges_e": ["Si +0.60"], "dipole_D": 1.13, "symmetry_number": 1}}, "reaction_enthalpy_at_298_K_kJ_mol": {"ωB97M-V": 27.9, "PW6B95-D3(BJ)": 36.0, "PBE0-D3(BJ)": 32.3, "r²SCAN-D4": 32.3, "range": "8.1 kJ/mol, 25% of their mean size", "signs": "agree"}, "of_which_zero_point_kJ_mol": -2.2, "reaction_entropy_at_298_K_J_mol_K": 11.0, "ωB97M-V_reaction_free_energy_at_1_bar_kJ_mol": {"100 °C": 23.7, "200 °C": 22.6, "300 °C": 21.4, "400 °C": 20.2}, "paths": [{"whole_spin": "singlet", "tries": 296, "path": "The lowest found, which DFT didn't confirm whole, so it has no rate. A lower one may exist.", "stages": [{"imaginary_mode_cm-1": "50i", "enthalpy_over_the_free_reactants_at_298_K_kJ_mol": {"ωB97M-V": -13.5, "PW6B95-D3(BJ)": -11.4, "PBE0-D3(BJ)": -10.2, "r²SCAN-D4": -10.2, "range": "3.3 kJ/mol, 29% of their mean size", "signs": "agree"}, "of_which_zero_point_kJ_mol": 3.6, "entropy_at_298_K_J_mol_K": -198.6, "parting": ["Hf–O 1.99 Å, order 0.85", "Si–H 1.47 Å, order 0.95"], "forming": ["Hf–H 2.84 Å, order 0.03", "Si–O 2.55 Å, order 0.13"], "charge_on_the_first_reactants_atoms_e": 0.09, "structure_Å": "Hf 0.00 0.00 0.00; C 3.23 -0.54 0.03; H 3.54 0.00 0.94; H 3.66 -0.02 -0.84; H 3.65 -1.56 0.08; O 1.84 -0.60 -0.07; C -1.82 0.27 -2.52; H -1.68 -0.01 -3.58; H -2.48 -0.49 -2.05; H -2.32 1.25 -2.48; O -0.57 0.33 -1.87; C -1.89 -2.30 1.30; H -2.73 -2.72 0.72; H -2.32 -1.68 2.11; H -1.34 -3.14 1.77; O -1.05 -1.55 0.48; C 0.38 2.37 0.74; H 1.08 2.98 0.16; C 0.72 1.56 1.85; H 1.71 1.43 2.27; C -0.47 0.92 2.30; H -0.54 0.22 3.13; C -1.54 1.35 1.47; H -2.58 1.03 1.55; C -1.01 2.25 0.51; H -1.57 2.73 -0.30; Si 3.82 3.29 -3.34; H 4.32 2.55 -2.15; H 3.95 4.75 -3.10; H 4.64 2.91 -4.52; O 2.25 2.92 -3.61; Si 1.08 1.92 -3.00; H 1.74 1.27 -1.86; O -0.12 2.96 -2.60; Si -0.15 4.60 -2.64; H 0.98 5.16 -1.86; H -0.08 5.11 -4.04; H -1.43 5.03 -2.02; O 0.70 0.95 -4.24; Si 1.21 0.95 -5.80; H 0.54 -0.18 -6.49; H 0.85 2.22 -6.48; H 2.68 0.76 -5.87"}, {"no_saddle_in_DFT": "The potential has one between an intermediate with both the old and the new bonds and the products' complex. Its run crashed, or ran out of time or memory."}], "lowest_complexes_found": [{"what": "the reactants' complex", "enthalpy_over_the_free_reactants_at_298_K_kJ_mol": {"ωB97M-V": -66.7, "PW6B95-D3(BJ)": -64.8, "PBE0-D3(BJ)": -57.5, "r²SCAN-D4": -55.8, "range": "10.9 kJ/mol, 18% of their mean size", "signs": "agree"}, "entropy_at_298_K_J_mol_K": -239.0, "parting": ["Hf–O 2.14 Å, order 0.50", "Si–H 1.49 Å, order 0.99"], "forming": ["Hf–H 4.10 Å, order 0.00", "Si–O 1.83 Å, order 0.67"], "other_bonds_between_the_two": ["Hf–O 2.27 Å, order 0.32"], "charge_on_the_first_reactants_atoms_e": 0.2}, {"what": "an intermediate with both the old and the new bonds", "enthalpy_over_the_free_reactants_at_298_K_kJ_mol": {"ωB97M-V": -19.6, "PW6B95-D3(BJ)": -21.4, "PBE0-D3(BJ)": -19.2, "r²SCAN-D4": -15.9, "range": "5.5 kJ/mol, 29% of their mean size", "signs": "agree"}, "entropy_at_298_K_J_mol_K": -232.4, "parting": ["Hf–O 2.11 Å, order 0.54", "Si–H 1.54 Å, order 0.73"], "forming": ["Hf–H 2.15 Å, order 0.22", "Si–O 1.83 Å, order 0.67"], "other_bonds_between_the_two": ["Hf–Si 3.09 Å, order 0.14"], "charge_on_the_first_reactants_atoms_e": 0.25}]}], "run_times": ["search over shapes, conformers and spins, with the learned potential OrbMol-v2 (26 atoms): 138 s on 16 vCPUs (AMD EPYC).", "ωB97X-D3(BJ) relaxations and vibrations, and single points in four functionals, in PySCF, 2 runs (21 to 26 atoms): 1,387 to 2,390 s each on 16 vCPUs (AMD EPYC).", "search over shapes, conformers and spins, with the learned potential OrbMol-v2, 3 runs (17 to 22 atoms): 73 to 126 s each on 4 vCPUs (AMD EPYC).", "ωB97X-D3(BJ) relaxations and vibrations, and single points in four functionals, in PySCF, 2 runs (17 to 22 atoms): 1,118 to 2,442 s each on 8 vCPUs (AMD EPYC).", "search for a reaction's path, with the learned potential OrbMol-v2 (43 atoms): 3,403 s on 16 vCPUs (Intel Xeon).", "ωB97X-D3(BJ) saddle search and vibrations, and single points in four functionals, in PySCF (43 atoms): 13,463 s on 32 vCPUs (AMD EPYC).", "a saddle search in PySCF, with no result as it passed its time limit: 60,004 s on 32 vCPUs (AMD EPYC).", "a saddle search in PySCF, with no result as it passed its time limit: 60,004 s on 60 vCPUs (AMD EPYC).", "ωB97X-D3(BJ) relaxation of a complex, its vibrations, and single points in four functionals, in PySCF, 2 runs (43 atoms): 13,133 to 16,891 s each on 32 vCPUs (AMD EPYC).", "search for a reaction's path, with the learned potential OrbMol-v2 (43 atoms): 1,868 s on 32 vCPUs (Intel Xeon)."]}